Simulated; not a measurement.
{"material": "R-3 CaSnF₆(01-12) on P6₃/mmc LiNbO₂(0001)", "family": "junctions of semiconductors and insulators", "design": {"substrate": "LiNbO2", "film": "CaSnF6", "fit": 1}, "method": "One abrupt interface between two stoichiometric slabs in vacuum, at 0 K, with the film strained to the substrate. Indices are on the axes of each space group's standard setting. Each crystal was relaxed beforehand in r²SCAN+rVV10 in VASP. The learned potential PET-MAD ranked its faces and endings, and with D3 chose the arrangement, and but for magnetic metals and some other magnets set the film's thinning and inner displacements and each slab's far face, which DFT holds as they are. r²SCAN+rVV10 in our DFT code (PAW, 480 eV, dipole correction) relaxed up to 6 Å on each side of the interface, and the same atoms of each slab alone, for up to three pairs of endings. The values are those of the pair with the highest work of separation less the cost of its two cuts, which is the potential's less what the bare slabs gain in DFT. Band edges are those of the unstrained bulk crystals in HSE06, plus any spin–orbit shift from r²SCAN in VASP, lined up by the atoms' potentials in each slab's middle, and followed to the interface along any field there.", "check_against_measurements": {"summary": "The valence offsets were compared with published measurements on 103 pairs, whatever face was measured, and the conduction offsets on 40, many of them derived from measured gaps. They were 0.91 and 0.93 eV off (root mean square). Half of the valence offsets were within 0.38 eV, but 19 missed by over 1 eV, and the worst by 3.9 eV. Sorted afterwards, those with a face that is said to be made neutral by a partly filled plane, or with a warning of a field, did no better than predicting no change, and those with a gap of over 6 eV were about 1.2 eV off. The work and the dipole are unchecked. About a fifth of the library was added after this comparison: most of its magnets, ordered alloys and semimetals, every crystal of over 24 atoms, and those with Pr, Nd or a noble gas.", "properties": {"valence offset": {"bar": "missed, with a mean error in a change of 0.92 eV, against a bar of 0.35 and 1.76 for predicting no change", "least_change_taken_as_resolved": "0.95 eV"}, "conduction offset": {"bar": "missed, with a mean error in a change of 0.70 eV, against a bar of 0.35 and 1.42 for predicting no change", "least_change_taken_as_resolved": "0.95 eV"}}}, "known_limit": "Our DFT code often warns that a k-mesh, which is shifted off Γ, lacks the crystal's symmetry. For 107 bulk crystals with that warning, the HSE06 gaps were within 0.1 eV of VASP's. Its effect on the slabs is untested.", "warnings": ["Nothing tests how far the two crystals would react in time, or whether this interface could be grown. Other faces, endings or oxygen contents can give very different values."], "caution": "Some of these results are doubtful; see the notes after them.", "substrate": {"formula": "LiNbO2", "space_group": "P6_3/mmc", "lattice_lengths_A": [2.896, 2.896, 10.366], "face": "(0001)", "cells_in_the_ending": 2, "outer_planes_before_relaxing": "Li, O₂ at 1.3 Å, Nb₂ at 2.6 Å", "on_the_relaxed_bare_face": "each element's outermost atom lies at a depth of 0.0 Å for Li, 0.9 Å for O and 2.2 Å for Nb", "hse06_gap_eV": 2.36, "r2scan_rvv10_gap_without_spin_orbit_coupling_eV": 1.85, "spin_orbit_coupling_included": true, "bare_ionisation_energy_eV": 1.78, "bare_electron_affinity_eV": -0.58}, "film": {"formula": "CaSnF6", "space_group": "R-3", "lattice_lengths_A": [5.176, 5.176, 15.222], "face": "(01-12)", "cells_in_the_ending": 1, "outer_planes_before_relaxing": "F, F₂ at 1.2 Å, CaSn at 1.8 Å, F₂ at 2.4 Å (the cut goes through a plane of F₂, and leaves it partly filled, with F)", "on_the_relaxed_bare_face": "each element's outermost atom lies at a depth of 0.0 Å for F, 1.7 Å for Sn and 1.8 Å for Ca", "note": "The lattice lengths are the unstrained crystal's, and the bare levels the strained film's.", "hse06_gap_eV": 7.97, "r2scan_rvv10_gap_without_spin_orbit_coupling_eV": 6.47, "spin_orbit_coupling_included": true, "bare_ionisation_energy_eV": 11.74, "bare_electron_affinity_eV": 3.77}, "fit": "1 cell of CaSnF₆(01-12) on 4 of LiNbO₂(0001), with [2-1-10] along [01-10], in 29.1 Å² and 104 atoms; the film is strained by −1.6% and −3.1% in the plane and +0.7% along its normal", "values": {"valence_offset_eV": -6.45, "conduction_offset_eV": -0.84, "work_of_separation_J_per_m2": 0.72, "shortest_distance_across_A": 1.9, "interface_dipole_eV": 3.51, "alignment": "staggered (type II), with the lower conduction edge in CaSnF₆ and the higher valence edge in LiNbO₂"}, "standard_errors": {}, "definitions": {"valence_offset_eV": "The film's valence edge less the substrate's.", "conduction_offset_eV": "The film's conduction edge less the substrate's.", "work_of_separation_J_per_m2": "The energy to part the interface into two relaxed slabs, with the film still strained.", "shortest_distance_across_A": "The shortest distance between an atom of the substrate and one of the film.", "interface_dipole_eV": "How far joining raises the film's levels against the substrate's, from where a common vacuum level puts them."}, "search": ["the learned potential PET-MAD, with D3's dispersion, relaxed 32 placings, and has a work of separation of 1.37 J/m² for this one", "LiNbO₂(0001) is made neutral by a partly filled outer plane, and ends, before relaxing and in 2 cells of its face, in Li, O₂ at 1.3 Å, Nb₂ at 2.6 Å", "CaSnF₆ ends, before relaxing and in one cell of its face, in F, F₂ at 1.2 Å, CaSn at 1.8 Å, F₂ at 2.4 Å (the cut goes through a plane of F₂, and leaves it partly filled, with F)"], "other_endings": [], "bonding": "shortest distance across 1.90 Å (F–Li, the film's atom first); contacts within 1.17 times their covalent radii and 0.7 Å of both atoms' shortest: F–Li 13.8 per nm² at 1.90–2.03 Å", "structure": {"cell_A": [[-4.344, -2.508, 0.0], [2.896, -5.016, 0.0], [0.0, 0.0, 53.76]], "symbols": "Li O O Nb Nb O O Li Li O O Nb Nb O O Li Li O O Nb Nb O O Li Li O O Nb Nb O O Li Li O O Nb Nb O O Li Li O O Nb Nb O O Li Li O O Nb Nb O O Li Li O O Nb Nb O O Li F F F Ca Sn F F F F F F Ca Sn F F F F F F Ca Sn F F F F F F Ca Sn F F F F F F Ca Sn F F F", "substrate_atoms": 64, "positions_from_the_learned_potential_A": [[-2.85, -4.99, 6.62], [0.03, -1.66, 7.46], [-1.47, -4.19, 7.53], [-1.46, -0.84, 8.78], [-2.88, -3.34, 8.84], [-0.01, -1.68, 10.12], [-1.43, -4.17, 10.16], [1.45, -2.51, 11.4], [-1.44, -2.5, 11.39], [-1.45, -0.84, 12.66], [-2.9, -3.34, 12.66], [0.0, -1.67, 13.98], [-1.45, -4.18, 13.98], [-1.45, -0.84, 15.31], [-2.9, -3.34, 15.31], [1.45, -2.51, 16.57], [-1.45, -2.51, 16.57], [0.0, -1.67, 17.84], [-1.45, -4.18, 17.84], [-1.45, -0.84, 19.17], [-2.9, -3.34, 19.17], [0.0, -1.67, 20.49], [-1.45, -4.18, 20.49], [1.44, -2.51, 21.78], [-1.44, -2.51, 21.77], [1.46, -5.84, 23.02], [-2.91, -3.35, 22.99], [0.0, -1.67, 24.36], [-1.46, -4.18, 24.31], [1.42, -5.86, 25.63], [-2.87, -3.33, 25.58], [-1.55, -2.48, 26.71], [-4.3, -2.49, 6.62], [1.48, -4.16, 7.46], [-2.92, -1.68, 7.53], [-0.01, -3.35, 8.78], [-1.44, -5.85, 8.84], [1.44, -4.19, 10.12], [-2.88, -1.66, 10.16], [0.0, -0.01, 11.4], [0.01, -5.01, 11.39], [0.0, -3.34, 12.66], [-1.45, -5.85, 12.66], [1.45, -4.18, 13.98], [0.0, -6.69, 13.98], [0.0, -3.34, 15.31], [-1.45, -5.85, 15.31], [0.0, 0.0, 16.57], [0.0, -5.02, 16.57], [1.45, -4.18, 17.84], [0.0, -6.69, 17.84], [0.0, -3.34, 19.17], [-1.45, -5.85, 19.17], [1.45, -4.18, 20.49], [0.0, -6.69, 20.49], [-0.01, -0.01, 21.78], [0.01, -5.01, 21.77], [0.01, -3.34, 23.03], [-1.47, -5.86, 23.0], [1.45, -4.17, 24.37], [-0.01, -6.69, 24.3], [-0.05, -3.36, 25.66], [-1.42, -5.83, 25.59], [0.01, -5.11, 26.8], [-0.57, -2.81, 47.14], [-0.93, -5.43, 46.07], [-3.03, -3.54, 46.0], [2.51, -4.83, 45.34], [-1.14, -3.55, 45.45], [0.74, -3.65, 44.8], [-1.41, -1.7, 44.76], [-1.65, -4.22, 43.66], [-1.1, -7.24, 43.27], [0.05, -2.26, 42.13], [0.82, -5.41, 42.12], [-0.93, -4.17, 41.51], [-0.21, -0.41, 41.51], [-2.69, -2.95, 40.89], [-1.89, -6.08, 40.89], [-0.71, -1.06, 39.71], [-0.1, -4.1, 39.41], [-0.37, -6.6, 38.24], [-2.47, -4.71, 38.24], [0.12, -0.98, 37.62], [-0.6, -4.74, 37.62], [1.26, -4.78, 37.0], [-0.84, -2.89, 37.0], [-1.11, -5.39, 35.82], [-3.39, -3.41, 35.52], [0.68, -3.41, 34.35], [-1.42, -1.51, 34.35], [-0.28, -5.31, 33.73], [0.45, -1.55, 33.73], [-2.15, -4.38, 32.77], [-1.06, -7.27, 32.94], [-0.31, -2.27, 32.03], [0.79, -5.1, 31.48], [-2.23, -3.06, 30.32], [-1.34, -6.13, 30.19], [1.09, -2.6, 30.39], [0.58, -6.16, 29.8], [-0.4, -1.31, 29.3], [0.44, -4.33, 28.93], [-2.73, -1.72, 27.96]], "relaxed_positions_A": [[-2.85, -4.99, 6.62], [0.03, -1.66, 7.46], [-1.47, -4.19, 7.53], [-1.46, -0.84, 8.78], [-2.88, -3.34, 8.84], [-0.01, -1.68, 10.12], [-1.43, -4.17, 10.16], [1.45, -2.51, 11.4], [-1.44, -2.5, 11.39], [-1.45, -0.84, 12.66], [-2.9, -3.34, 12.66], [0.0, -1.67, 13.98], [-1.45, -4.18, 13.98], [-1.45, -0.84, 15.31], [-2.9, -3.34, 15.31], [1.45, -2.51, 16.57], [-1.45, -2.51, 16.57], [0.0, -1.67, 17.84], [-1.45, -4.18, 17.84], [-1.45, -0.84, 19.17], [-2.9, -3.34, 19.17], [0.0, -1.67, 20.49], [-1.45, -4.18, 20.49], [1.45, -2.52, 21.79], [-1.44, -2.51, 21.78], [1.47, -5.85, 23.05], [-2.89, -3.36, 23.03], [0.02, -1.67, 24.39], [-1.44, -4.19, 24.35], [1.43, -5.88, 25.64], [-2.85, -3.35, 25.57], [-1.31, -2.38, 26.98], [-4.3, -2.49, 6.62], [1.48, -4.16, 7.46], [-2.92, -1.68, 7.53], [-0.01, -3.35, 8.78], [-1.44, -5.85, 8.84], [1.44, -4.19, 10.12], [-2.88, -1.66, 10.16], [0.0, -0.01, 11.4], [0.01, -5.01, 11.39], [0.0, -3.34, 12.66], [-1.45, -5.85, 12.66], [1.45, -4.18, 13.98], [0.0, -6.69, 13.98], [0.0, -3.34, 15.31], [-1.45, -5.85, 15.31], [0.0, 0.0, 16.57], [0.0, -5.02, 16.57], [1.45, -4.18, 17.84], [0.0, -6.69, 17.84], [0.0, -3.34, 19.17], [-1.45, -5.85, 19.17], [1.45, -4.18, 20.49], [0.0, -6.69, 20.49], [-0.0, -0.01, 21.79], [0.01, -5.02, 21.78], [0.02, -3.35, 23.06], [-1.44, -5.86, 23.04], [1.47, -4.18, 24.4], [0.01, -6.7, 24.35], [-0.03, -3.37, 25.66], [-1.41, -5.84, 25.59], [-0.04, -5.23, 26.91], [-0.56, -2.4, 46.93], [-0.93, -5.02, 45.87], [-3.03, -3.13, 45.8], [2.52, -4.42, 45.14], [-1.13, -3.13, 45.25], [0.74, -3.24, 44.6], [-1.4, -1.28, 44.56], [-1.65, -3.81, 43.46], [-1.09, -6.83, 43.07], [0.05, -1.85, 41.92], [0.83, -5.0, 41.92], [-0.93, -3.76, 41.31], [-0.2, 0.0, 41.31], [-2.68, -2.54, 40.69], [-1.89, -5.67, 40.69], [-0.71, -0.64, 39.51], [-0.09, -3.68, 39.21], [-0.37, -6.19, 38.04], [-2.47, -4.29, 38.04], [0.12, -0.57, 37.42], [-0.6, -4.33, 37.42], [1.27, -4.36, 36.8], [-0.83, -2.47, 36.8], [-1.1, -4.98, 35.62], [-3.38, -3.0, 35.32], [0.69, -2.99, 34.15], [-1.41, -1.1, 34.15], [-0.27, -4.9, 33.53], [0.45, -1.14, 33.53], [-2.03, -3.69, 32.92], [-1.22, -6.82, 32.91], [-0.14, -1.84, 31.78], [0.46, -4.73, 31.38], [-2.23, -3.39, 30.12], [-1.46, -6.42, 30.09], [0.94, -2.84, 30.05], [0.53, -6.36, 29.74], [-0.51, -1.76, 28.73], [0.34, -4.52, 28.65], [-2.91, -1.89, 27.88]], "largest_force_eV_per_A": 0.025}, "notes_on_the_results": {"warnings": ["Alone, the slab of LiNbO₂ has states deep in its gap, as a face that isn't fully reconstructed does. Its bare levels, the dipole and the work may therefore be far from a real surface's, and so may the line-up where the crystals hardly bond.", "CaSnF₆'s bare levels, and so the dipole, are those of its partly filled plane, and may be far from a real surface's. So may the line-up, where the crystals hardly bond.", "The joined cell has next to no gap in r²SCAN, so the offsets depend on how the states there are filled.", "The joined cell has rearranged, moving an atom of F in CaSnF₆ by 1.4 Å, and another search could end elsewhere."]}, "run_times": ["structure search with the learned potential PET-MAD and D3 (104 atoms): 287 s on 16 vCPUs (AMD EPYC).", "r²SCAN+rVV10 potentials and edges of a bulk crystal in our DFT code, 2 runs (8 atoms): 6 to 8 s each on 16 vCPUs (AMD EPYC).", "HSE06 band edges of a bulk crystal in our DFT code, 2 runs (8 atoms): 5 to 7 s each on 16 vCPUs (AMD EPYC).", "r²SCAN+rVV10 relaxation of a slab in our DFT code, 2 runs (40 to 104 atoms): 35 to 810 s each on 16 vCPUs (AMD EPYC).", "r²SCAN+rVV10 single point of a slab in our DFT code, 2 runs (40 to 104 atoms): 24 to 86 s each on 16 vCPUs (AMD EPYC).", "r²SCAN+rVV10 relaxation of a slab in our DFT code (64 atoms): 149 s on 16 vCPUs (Intel Xeon).", "r²SCAN+rVV10 single point of a slab in our DFT code (64 atoms): 38 s on 16 vCPUs (AMD EPYC)."]}